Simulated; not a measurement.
{"material": "P2₁/m ZrS₃(001) on Cmc2₁ Si₂N₂O(110)", "family": "junctions of semiconductors and insulators", "design": {"substrate": "Si2N2O", "film": "ZrS3", "fit": 1}, "method": "One abrupt interface between two stoichiometric slabs in vacuum, at 0 K, with the film strained to the substrate. Indices are on the axes of each space group's standard setting. Each crystal was relaxed beforehand in r²SCAN+rVV10 in VASP. The learned potential PET-MAD ranked its faces and endings, and with D3 chose the arrangement, and but for magnetic metals and some other magnets set the film's thinning and inner displacements and each slab's far face, which DFT holds as they are. r²SCAN+rVV10 in our DFT code (PAW, 480 eV, dipole correction) relaxed up to 6 Å on each side of the interface, and the same atoms of each slab alone, for up to three pairs of endings. The values are those of the pair with the highest work of separation less the cost of its two cuts, which is the potential's less what the bare slabs gain in DFT. Band edges are those of the unstrained bulk crystals in HSE06, plus any spin–orbit shift from r²SCAN in VASP, lined up by the atoms' potentials in each slab's middle, and followed to the interface along any field there.", "check_against_measurements": {"summary": "The valence offsets were compared with published measurements on 103 pairs, whatever face was measured, and the conduction offsets on 40, many of them derived from measured gaps. They were 0.91 and 0.93 eV off (root mean square). Half of the valence offsets were within 0.38 eV, but 19 missed by over 1 eV, and the worst by 3.9 eV. Sorted afterwards, those with a face that is said to be made neutral by a partly filled plane, or with a warning of a field, did no better than predicting no change, and those with a gap of over 6 eV were about 1.2 eV off. The work and the dipole are unchecked. About a fifth of the library was added after this comparison: most of its magnets, ordered alloys and semimetals, every crystal of over 24 atoms, and those with Pr, Nd or a noble gas.", "properties": {"valence offset": {"bar": "missed, with a mean error in a change of 0.92 eV, against a bar of 0.35 and 1.76 for predicting no change", "least_change_taken_as_resolved": "0.95 eV"}, "conduction offset": {"bar": "missed, with a mean error in a change of 0.70 eV, against a bar of 0.35 and 1.42 for predicting no change", "least_change_taken_as_resolved": "0.95 eV"}}}, "warnings": ["Nothing tests how far the two crystals would react in time, or whether this interface could be grown. Other faces, endings or oxygen contents can give very different values."], "substrate": {"formula": "Si2N2O", "space_group": "Cmc2_1", "lattice_lengths_A": [8.874, 5.489, 4.849], "face": "(110)", "cells_in_the_ending": 1, "outer_planes_before_relaxing": "SiN, O at 0.6 Å, N at 1.2 Å, Si₂ at 1.6 Å", "on_the_relaxed_bare_face": "each element's outermost atom lies at a depth of 0.0 Å for N, 0.4 Å for Si and 0.5 Å for O", "hse06_gap_eV": 6.65, "r2scan_rvv10_gap_without_spin_orbit_coupling_eV": 5.54, "spin_orbit_coupling_included": false, "bare_ionisation_energy_eV": 7.83, "bare_electron_affinity_eV": 1.18}, "film": {"formula": "ZrS3", "space_group": "P2_1/m", "lattice_lengths_A": [5.143, 3.637, 9.022], "face": "(001)", "cells_in_the_ending": 1, "outer_planes_before_relaxing": "S₂, Zr at 1.6 Å, S at 2.5 Å", "on_the_relaxed_bare_face": "each element's outermost atom lies at a depth of 0.0 Å for S and 1.6 Å for Zr", "note": "The lattice lengths are the unstrained crystal's, and the bare levels the strained film's.", "hse06_gap_eV": 1.97, "r2scan_rvv10_gap_without_spin_orbit_coupling_eV": 1.43, "spin_orbit_coupling_included": true, "bare_ionisation_energy_eV": 6.62, "bare_electron_affinity_eV": 4.65}, "fit": "4 cells of ZrS₃(001) on 3 of Si₂N₂O(110), with [100] along [1-10], in 75.9 Å² and 216 atoms; the film is strained by +1.5% and +0.0% in the plane and −0.1% along its normal", "values": {"valence_offset_eV": -0.13, "conduction_offset_eV": -4.81, "work_of_separation_J_per_m2": 0.34, "shortest_distance_across_A": 2.52, "interface_dipole_eV": -1.34, "alignment": "between types I and II, as the two valence edges are nearly level"}, "standard_errors": {}, "definitions": {"valence_offset_eV": "The film's valence edge less the substrate's.", "conduction_offset_eV": "The film's conduction edge less the substrate's.", "work_of_separation_J_per_m2": "The energy to part the interface into two relaxed slabs, with the film still strained.", "shortest_distance_across_A": "The shortest distance between an atom of the substrate and one of the film.", "interface_dipole_eV": "How far joining raises the film's levels against the substrate's, from where a common vacuum level puts them."}, "search": ["the learned potential PET-MAD, with D3's dispersion, relaxed 32 placings, and has a work of separation of 0.42 J/m² for this one", "Si₂N₂O ends, before relaxing and in one cell of its face, in SiN, O at 0.6 Å, N at 1.2 Å, Si₂ at 1.6 Å", "ZrS₃ ends, before relaxing and in one cell of its face, in S₂, Zr at 1.6 Å, S at 2.5 Å"], "other_endings": [], "bonding": "shortest distance across 2.52 Å (S–Si, the film's atom first); contacts within 1.17 times their covalent radii and 0.7 Å of both atoms' shortest: S–Si 1.3 per nm² at 2.52 Å", "structure": {"cell_A": [[0.0, 5.217, 0.0], [-14.547, 0.0, 0.0], [0.0, 0.0, 57.6]], "symbols": "N Si O N Si Si N O Si N N Si O N Si Si N O Si N N Si O N Si Si N O Si N N Si O N Si Si N O Si N N Si O N Si Si N O Si N N Si O N Si Si N O Si N N Si O N Si Si N O Si N N Si O N Si Si N O Si N N Si O N Si Si N O Si N N Si O N Si Si N O Si N N Si O N Si Si N O Si N N Si O N Si Si N O Si N S S Zr S S Zr S S S S Zr S S Zr S S S S Zr S S Zr S S S S Zr S S Zr S S S S Zr S S Zr S S S S Zr S S Zr S S S S Zr S S Zr S S S S Zr S S Zr S S S S Zr S S Zr S S S S Zr S S Zr S S S S Zr S S Zr S S S S Zr S S Zr S S", "substrate_atoms": 120, "positions_from_the_learned_potential_A": [[-8.97, 2.26, 7.16], [-7.47, 2.62, 7.58], [-6.88, 4.1, 7.69], [-6.52, 1.46, 8.32], [-4.82, 1.68, 8.56], [-7.27, 0.01, 8.84], [-8.95, 0.19, 9.13], [-9.48, 2.77, 9.8], [-4.85, 4.31, 10.25], [-6.53, 4.71, 10.31], [-8.95, 4.51, 11.79], [-7.28, 4.88, 11.85], [-7.02, 1.17, 12.38], [-6.52, 3.77, 12.94], [-4.85, 4.01, 13.26], [-7.27, 2.33, 13.49], [-8.95, 2.56, 13.81], [-9.44, 5.16, 14.37], [-4.85, 1.45, 14.91], [-6.52, 1.84, 14.97], [-8.95, 1.61, 16.45], [-7.27, 1.99, 16.51], [-7.02, 3.5, 17.05], [-6.52, 0.89, 17.61], [-4.85, 1.12, 17.93], [-7.27, 4.66, 18.16], [-8.95, 4.89, 18.48], [-9.44, 2.27, 19.04], [-4.86, 3.78, 19.58], [-6.52, 4.17, 19.63], [-8.94, 3.95, 21.11], [-7.28, 4.39, 21.17], [-7.08, 0.73, 21.57], [-6.52, 3.3, 22.28], [-4.86, 3.49, 22.61], [-7.25, 1.8, 22.83], [-8.92, 2.04, 23.14], [-9.3, 4.61, 23.69], [-5.0, 0.9, 24.1], [-6.58, 1.23, 24.23], [-4.12, 2.26, 7.16], [-2.62, 2.62, 7.58], [-2.03, 4.1, 7.69], [-1.67, 1.46, 8.32], [-14.52, 1.68, 8.56], [-2.42, 0.01, 8.84], [-4.1, 0.19, 9.13], [-4.63, 2.77, 9.8], [-0.0, 4.31, 10.25], [-1.68, 4.71, 10.31], [-4.1, 4.51, 11.79], [-2.43, 4.88, 11.85], [-2.17, 1.17, 12.38], [-1.68, 3.77, 12.94], [-0.0, 4.01, 13.26], [-2.43, 2.33, 13.49], [-4.1, 2.56, 13.81], [-4.59, 5.16, 14.37], [-0.0, 1.45, 14.91], [-1.68, 1.84, 14.97], [-4.1, 1.61, 16.45], [-2.43, 1.99, 16.51], [-2.17, 3.5, 17.05], [-1.68, 0.89, 17.61], [-0.0, 1.12, 17.93], [-2.43, 4.66, 18.16], [-4.1, 4.89, 18.48], [-4.59, 2.27, 19.04], [-0.0, 3.79, 19.58], [-1.67, 4.17, 19.63], [-4.1, 3.92, 21.12], [-2.44, 4.37, 21.17], [-2.3, 0.73, 21.56], [-1.67, 3.29, 22.29], [-14.52, 3.43, 22.57], [-2.45, 1.8, 22.82], [-4.1, 2.06, 23.22], [-4.46, 4.65, 23.69], [-0.17, 0.83, 23.77], [-1.68, 1.15, 24.15], [-13.82, 2.26, 7.16], [-12.32, 2.62, 7.58], [-11.73, 4.1, 7.69], [-11.37, 1.46, 8.32], [-9.67, 1.68, 8.56], [-12.12, 0.01, 8.84], [-13.8, 0.19, 9.13], [-14.33, 2.77, 9.8], [-9.7, 4.31, 10.25], [-11.38, 4.71, 10.31], [-13.8, 4.51, 11.79], [-12.13, 4.88, 11.85], [-11.87, 1.17, 12.38], [-11.37, 3.77, 12.94], [-9.7, 4.01, 13.26], [-12.12, 2.33, 13.49], [-13.8, 2.56, 13.81], [-14.29, 5.16, 14.37], [-9.7, 1.45, 14.91], [-11.37, 1.84, 14.97], [-13.8, 1.61, 16.45], [-12.12, 1.99, 16.51], [-11.87, 3.5, 17.05], [-11.37, 0.89, 17.61], [-9.7, 1.12, 17.93], [-12.12, 4.66, 18.16], [-13.8, 4.89, 18.48], [-14.29, 2.27, 19.04], [-9.7, 3.78, 19.58], [-11.37, 4.16, 19.63], [-13.79, 3.96, 21.11], [-12.11, 4.36, 21.18], [-11.91, 0.68, 21.62], [-11.36, 3.27, 22.28], [-9.68, 3.47, 22.6], [-12.02, 1.77, 22.87], [-13.74, 2.0, 23.11], [-14.12, 4.56, 23.72], [-9.74, 0.9, 24.1], [-11.31, 1.26, 24.26], [-10.43, 4.1, 50.44], [-10.44, 0.95, 50.43], [-12.25, 5.13, 48.86], [-12.25, 2.52, 47.97], [-10.43, 5.13, 47.0], [-10.43, 2.52, 46.11], [-12.25, 1.48, 44.55], [-12.25, 3.54, 44.53], [-10.43, 0.07, 41.5], [-10.43, 2.13, 41.48], [-12.25, 1.09, 39.92], [-12.25, 3.7, 39.04], [-10.43, 1.09, 38.05], [-10.43, 3.7, 37.17], [-12.25, 2.66, 35.61], [-12.25, 4.72, 35.59], [-10.43, 1.25, 32.56], [-10.43, 3.32, 32.54], [-12.25, 2.27, 30.98], [-12.22, 4.86, 30.14], [-10.42, 2.29, 29.1], [-10.49, 4.91, 28.22], [-12.22, 3.9, 26.6], [-12.4, 0.73, 26.82], [-14.06, 4.1, 50.44], [-14.07, 0.95, 50.43], [-1.34, 5.13, 48.86], [-1.34, 2.52, 47.97], [-14.07, 5.13, 47.0], [-14.07, 2.52, 46.11], [-1.34, 1.48, 44.55], [-1.34, 3.54, 44.53], [-14.07, 0.07, 41.5], [-14.07, 2.13, 41.48], [-1.34, 1.09, 39.92], [-1.34, 3.7, 39.04], [-14.07, 1.09, 38.05], [-14.07, 3.7, 37.17], [-1.34, 2.66, 35.61], [-1.34, 4.72, 35.59], [-14.07, 1.25, 32.56], [-14.07, 3.32, 32.54], [-1.34, 2.27, 30.98], [-1.35, 4.85, 30.16], [-14.06, 2.23, 29.15], [-14.06, 4.79, 28.33], [-1.36, 3.91, 26.62], [-1.25, 0.74, 26.91], [-3.15, 4.1, 50.44], [-3.16, 0.95, 50.43], [-4.98, 5.13, 48.86], [-4.97, 2.52, 47.97], [-3.16, 5.13, 47.0], [-3.16, 2.52, 46.11], [-4.97, 1.48, 44.55], [-4.97, 3.54, 44.53], [-3.16, 0.07, 41.5], [-3.16, 2.13, 41.48], [-4.97, 1.09, 39.92], [-4.97, 3.7, 39.04], [-3.16, 1.09, 38.05], [-3.16, 3.7, 37.17], [-4.97, 2.66, 35.61], [-4.97, 4.72, 35.59], [-3.16, 1.25, 32.56], [-3.16, 3.32, 32.54], [-4.97, 2.27, 30.98], [-5.02, 4.9, 30.05], [-3.16, 2.27, 29.12], [-3.09, 4.87, 28.28], [-4.99, 3.86, 26.72], [-4.75, 0.68, 26.48], [-6.79, 4.1, 50.44], [-6.8, 0.95, 50.43], [-8.61, 5.13, 48.86], [-8.61, 2.52, 47.97], [-6.79, 5.13, 47.0], [-6.79, 2.52, 46.11], [-8.61, 1.48, 44.55], [-8.61, 3.54, 44.53], [-6.79, 0.07, 41.5], [-6.79, 2.13, 41.48], [-8.61, 1.09, 39.92], [-8.61, 3.7, 39.04], [-6.79, 1.09, 38.05], [-6.79, 3.7, 37.17], [-8.61, 2.66, 35.61], [-8.61, 4.72, 35.59], [-6.79, 1.25, 32.56], [-6.79, 3.32, 32.54], [-8.61, 2.27, 30.98], [-8.58, 4.92, 30.03], [-6.8, 2.33, 29.05], [-6.8, 5.02, 28.16], [-8.58, 3.91, 26.65], [-8.87, 0.73, 26.37]], "relaxed_positions_A": [[-8.97, 2.26, 7.16], [-7.47, 2.62, 7.58], [-6.88, 4.1, 7.69], [-6.52, 1.46, 8.32], [-4.82, 1.68, 8.56], [-7.27, 0.01, 8.84], [-8.95, 0.19, 9.13], [-9.48, 2.77, 9.8], [-4.85, 4.31, 10.25], [-6.53, 4.71, 10.31], [-8.95, 4.51, 11.79], [-7.28, 4.88, 11.85], [-7.02, 1.17, 12.38], [-6.52, 3.77, 12.94], [-4.85, 4.01, 13.26], [-7.27, 2.33, 13.49], [-8.95, 2.56, 13.81], [-9.44, 5.16, 14.37], [-4.85, 1.45, 14.91], [-6.52, 1.84, 14.97], [-8.95, 1.61, 16.45], [-7.27, 1.99, 16.51], [-7.02, 3.5, 17.05], [-6.52, 0.89, 17.61], [-4.85, 1.12, 17.93], [-7.27, 4.66, 18.16], [-8.95, 4.89, 18.48], [-9.44, 2.27, 19.04], [-4.86, 3.78, 19.58], [-6.53, 4.17, 19.64], [-8.95, 3.96, 21.11], [-7.28, 4.38, 21.18], [-7.08, 0.72, 21.59], [-6.53, 3.3, 22.31], [-4.86, 3.49, 22.61], [-7.25, 1.8, 22.84], [-8.93, 2.03, 23.14], [-9.3, 4.6, 23.72], [-5.02, 0.9, 24.04], [-6.59, 1.22, 24.25], [-4.12, 2.26, 7.16], [-2.62, 2.62, 7.58], [-2.03, 4.1, 7.69], [-1.67, 1.46, 8.32], [-14.52, 1.68, 8.56], [-2.42, 0.01, 8.84], [-4.1, 0.19, 9.13], [-4.63, 2.77, 9.8], [-0.0, 4.31, 10.25], [-1.68, 4.71, 10.31], [-4.1, 4.51, 11.79], [-2.43, 4.88, 11.85], [-2.17, 1.17, 12.38], [-1.68, 3.77, 12.94], [-0.0, 4.01, 13.26], [-2.43, 2.33, 13.49], [-4.1, 2.56, 13.81], [-4.59, 5.16, 14.37], [-0.0, 1.45, 14.91], [-1.68, 1.84, 14.97], [-4.1, 1.61, 16.45], [-2.43, 1.99, 16.51], [-2.17, 3.5, 17.05], [-1.68, 0.89, 17.61], [-0.0, 1.12, 17.93], [-2.43, 4.66, 18.16], [-4.1, 4.89, 18.48], [-4.59, 2.27, 19.04], [-0.0, 3.78, 19.57], [-1.68, 4.17, 19.64], [-4.1, 3.93, 21.12], [-2.44, 4.38, 21.17], [-2.29, 0.73, 21.58], [-1.67, 3.29, 22.31], [-14.53, 3.44, 22.57], [-2.44, 1.8, 22.84], [-4.1, 2.06, 23.22], [-4.47, 4.64, 23.72], [-0.17, 0.83, 23.78], [-1.68, 1.16, 24.18], [-13.82, 2.26, 7.16], [-12.32, 2.62, 7.58], [-11.73, 4.1, 7.69], [-11.37, 1.46, 8.32], [-9.67, 1.68, 8.56], [-12.12, 0.01, 8.84], [-13.8, 0.19, 9.13], [-14.33, 2.77, 9.8], [-9.7, 4.31, 10.25], [-11.38, 4.71, 10.31], [-13.8, 4.51, 11.79], [-12.13, 4.88, 11.85], [-11.87, 1.17, 12.38], [-11.37, 3.77, 12.94], [-9.7, 4.01, 13.26], [-12.12, 2.33, 13.49], [-13.8, 2.56, 13.81], [-14.29, 5.16, 14.37], [-9.7, 1.45, 14.91], [-11.37, 1.84, 14.97], [-13.8, 1.61, 16.45], [-12.12, 1.99, 16.51], [-11.87, 3.5, 17.05], [-11.37, 0.89, 17.61], [-9.7, 1.12, 17.93], [-12.12, 4.66, 18.16], [-13.8, 4.89, 18.48], [-14.29, 2.27, 19.04], [-9.7, 3.78, 19.57], [-11.37, 4.16, 19.64], [-13.8, 3.96, 21.11], [-12.11, 4.36, 21.18], [-11.9, 0.69, 21.63], [-11.37, 3.28, 22.3], [-9.69, 3.47, 22.59], [-12.04, 1.77, 22.87], [-13.76, 2.0, 23.11], [-14.12, 4.57, 23.73], [-9.78, 0.88, 24.04], [-11.34, 1.23, 24.27], [-10.45, 4.06, 50.44], [-10.46, 0.91, 50.44], [-12.27, 5.1, 48.87], [-12.27, 2.49, 47.97], [-10.45, 5.09, 47.01], [-10.45, 2.48, 46.12], [-12.27, 1.44, 44.55], [-12.27, 3.51, 44.53], [-10.45, 0.03, 41.51], [-10.45, 2.1, 41.48], [-12.27, 1.06, 39.92], [-12.27, 3.67, 39.04], [-10.45, 1.06, 38.06], [-10.45, 3.67, 37.18], [-12.27, 2.62, 35.62], [-12.27, 4.69, 35.6], [-10.45, 1.22, 32.57], [-10.45, 3.28, 32.55], [-12.27, 2.24, 30.99], [-12.25, 4.83, 30.15], [-10.45, 2.25, 29.11], [-10.51, 4.86, 28.23], [-12.25, 3.89, 26.58], [-12.39, 0.72, 26.83], [-14.09, 4.06, 50.44], [-14.1, 0.91, 50.44], [-1.36, 5.1, 48.87], [-1.36, 2.49, 47.97], [-14.09, 5.09, 47.01], [-14.09, 2.48, 46.12], [-1.36, 1.44, 44.55], [-1.36, 3.51, 44.53], [-14.09, 0.03, 41.51], [-14.09, 2.1, 41.48], [-1.36, 1.06, 39.92], [-1.36, 3.67, 39.04], [-14.09, 1.06, 38.06], [-14.09, 3.67, 37.18], [-1.36, 2.62, 35.62], [-1.36, 4.69, 35.6], [-14.09, 1.22, 32.57], [-14.09, 3.28, 32.55], [-1.36, 2.24, 30.99], [-1.36, 4.82, 30.18], [-14.09, 2.21, 29.15], [-14.08, 4.77, 28.3], [-1.38, 3.9, 26.6], [-1.31, 0.73, 26.93], [-3.18, 4.06, 50.44], [-3.19, 0.91, 50.44], [-5.0, 5.1, 48.87], [-5.0, 2.49, 47.97], [-3.18, 5.09, 47.01], [-3.18, 2.48, 46.12], [-5.0, 1.44, 44.55], [-5.0, 3.51, 44.53], [-3.18, 0.03, 41.51], [-3.18, 2.1, 41.48], [-5.0, 1.06, 39.92], [-5.0, 3.67, 39.04], [-3.18, 1.06, 38.06], [-3.18, 3.67, 37.18], [-5.0, 2.62, 35.62], [-5.0, 4.69, 35.6], [-3.18, 1.22, 32.57], [-3.18, 3.28, 32.55], [-5.0, 2.24, 30.99], [-5.04, 4.87, 30.08], [-3.18, 2.22, 29.14], [-3.11, 4.81, 28.3], [-5.01, 3.81, 26.75], [-4.79, 0.63, 26.54], [-6.82, 4.06, 50.44], [-6.82, 0.91, 50.44], [-8.64, 5.1, 48.87], [-8.63, 2.49, 47.97], [-6.82, 5.09, 47.01], [-6.82, 2.48, 46.12], [-8.64, 1.44, 44.55], [-8.63, 3.51, 44.53], [-6.82, 0.03, 41.51], [-6.82, 2.1, 41.48], [-8.63, 1.06, 39.92], [-8.63, 3.67, 39.04], [-6.82, 1.06, 38.06], [-6.82, 3.67, 37.18], [-8.64, 2.62, 35.62], [-8.63, 4.69, 35.6], [-6.82, 1.22, 32.57], [-6.82, 3.28, 32.55], [-8.63, 2.24, 30.99], [-8.61, 4.88, 30.05], [-6.82, 2.28, 29.07], [-6.82, 4.95, 28.17], [-8.61, 3.84, 26.69], [-8.84, 0.67, 26.43]], "largest_force_eV_per_A": 0.041}, "run_times": ["structure search with the learned potential PET-MAD and D3 (216 atoms): 906 s on 16 vCPUs (AMD EPYC).", "r²SCAN+rVV10 potentials and edges of a bulk crystal in our DFT code, 2 runs (8 to 10 atoms): 8 to 12 s each on 16 vCPUs (AMD EPYC).", "HSE06 band edges of a bulk crystal in our DFT code, 2 runs (8 to 10 atoms): 7 to 9 s each on 16 vCPUs (AMD EPYC).", "r²SCAN+rVV10 relaxation of a slab in our DFT code, 3 runs (96 to 216 atoms): 147 to 799 s each on 16 vCPUs (AMD EPYC, Intel Xeon).", "r²SCAN+rVV10 single point of a slab in our DFT code, 3 runs (96 to 216 atoms): 50 to 530 s each on 16 vCPUs (Intel Xeon)."]}